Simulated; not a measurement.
{"series": "Adsorption of AlEt3 on monoclinic HfO₂(001)", "what_changes": "how the surface is ended", "about": "These values are gathered from the members' own records, and the series may have further members that aren't given here. A pair of members is compared in the methods that have both. The methods disagree on it if two put it in opposite orders, each by more than any stated margin, and it's otherwise too close to tell if one is within that margin. Signs are counted likewise. A percentage is null where the mean size is within the margin. Agreement between methods doesn't show that they're right.", "quantities": [{"quantity": "adsorption energy, in eV", "methods_and_checks": ["Plane-wave PAW DFT, with one adsorbate in a periodic slab's cell. A learned potential proposed the poses, r²SCAN+rVV10 relaxed the best, and the other functionals took its lowest structure, which they relaxed again on metals and left as it was elsewhere, so another form may be lower in them. Each value is for the lowest structure found in which the adsorbate stays whole, counted from the clean slab and the free adsorbate, and is negative for binding. A member that reacted in every start, or in effect in its lowest structure, is missing. Reactions weren't searched for and no barrier was calculated, so a member with no remark on a lower product may be only metastable too. Members can also differ in their cell, as each one's coverage shows, and unlike surfaces in their slab's thickness and in how fully they're ended."], "members": [{"member": "bare monoclinic HfO₂(001)", "note": "0.9 per nm²; Al bonded to the surface's O at 1.79 Å; counted from a metastable form of the clean slab; counted from the monomer, though its vapour can be largely dimers; the search also met a lower product of a reaction, at -3.77 eV in r²SCAN+rVV10; its class is unchecked against measurements", "r²SCAN+rVV10": -2.74, "rev-vdW-DF2": -2.21, "RPBE-D3": -2.04, "HSE06-D3": -2.82, "ωB97M-V": -2.74}, {"member": "fluorinated monoclinic HfO₂(001), with 7.6 bridging F per nm²", "note": "0.9 per nm²; Al bonded to the surface's O at 1.85 Å; counted from a metastable form of the clean slab; counted from the monomer, though its vapour can be largely dimers; its class is unchecked against measurements", "r²SCAN+rVV10": -2.09, "rev-vdW-DF2": -1.65, "RPBE-D3": -1.5, "HSE06-D3": -2.16, "ωB97M-V": -2.13}, {"member": "aminated monoclinic HfO₂(001), with 3.8 bridging NH₂ and 3.8 bridging OH per nm²", "note": "0.9 per nm²; Al bonded to the surface's O at 1.92 Å; counted from a metastable form of the clean slab; counted from the monomer, though its vapour can be largely dimers; its class is unchecked against measurements", "r²SCAN+rVV10": -1.82, "rev-vdW-DF2": -1.44, "RPBE-D3": -1.55, "HSE06-D3": -1.96, "ωB97M-V": -1.9}, {"member": "hydroxylated monoclinic HfO₂(001), with 7.6 bridging OH per nm²", "note": "0.9 per nm²; Al bonded to the surface's O at 1.88 Å; counted from the monomer, though its vapour can be largely dimers; its class is unchecked against measurements", "r²SCAN+rVV10": -1.99, "rev-vdW-DF2": -1.62, "RPBE-D3": -1.61, "HSE06-D3": -2.1, "ωB97M-V": -2.02}], "agreement": {"margin": 0.05, "all methods": {"on_each_member's_sign": {"agree": 4, "disagree": 0}, "on_each_pair's_order": {"agree": 4, "disagree": 1, "too_close_to_tell": 1}}, "rev-vdW-DF2 against r²SCAN+rVV10": {"on_each_member's_sign": {"agree": 4, "disagree": 0}, "on_each_pair's_order": {"agree": 5, "disagree": 0, "too_close_to_tell": 1}, "mean_difference": 0.43, "mean_absolute_difference_as_percent_of_the_mean_size": 19.9, "mean_absolute_difference_in_changes_between_members_as_percent_of_their_mean_size": 18.9}, "RPBE-D3 against r²SCAN+rVV10": {"on_each_member's_sign": {"agree": 4, "disagree": 0}, "on_each_pair's_order": {"agree": 4, "disagree": 1, "too_close_to_tell": 1}, "mean_difference": 0.485, "mean_absolute_difference_as_percent_of_the_mean_size": 22.5, "mean_absolute_difference_in_changes_between_members_as_percent_of_their_mean_size": 52.4}, "HSE06-D3 against r²SCAN+rVV10": {"on_each_member's_sign": {"agree": 4, "disagree": 0}, "on_each_pair's_order": {"agree": 6, "disagree": 0}, "mean_difference": -0.1, "mean_absolute_difference_as_percent_of_the_mean_size": 4.6, "mean_absolute_difference_in_changes_between_members_as_percent_of_their_mean_size": 8.4}, "ωB97M-V against r²SCAN+rVV10": {"on_each_member's_sign": {"agree": 4, "disagree": 0}, "on_each_pair's_order": {"agree": 6, "disagree": 0}, "mean_difference": -0.0375, "mean_absolute_difference_as_percent_of_the_mean_size": 1.7, "mean_absolute_difference_in_changes_between_members_as_percent_of_their_mean_size": 8.7}}}]}